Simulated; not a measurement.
{"film": "amorphous In–Ga–Zn oxide (In:Ga:Zn = 2:3:1)", "defect": "a doubly ionised oxygen vacancy", "series": "Oxygen vacancies in whole cells of amorphous In–Ga–Zn oxides, from film to film", "method": "Plane-wave PAW DFT in our DFT code, at the one k-point (¼, ¼, ¼) and at the film's own fixed lattice. r²SCAN found the structures, with the middle of a smooth cutoff at 330 eV in the searches and then at 540 eV. HSE06, DD-PBE0 and HISS are single points at those structures, at 510 eV. DD-PBE0 has 1/ε∞ = 0.282 of exact exchange, by the film's calculated ε∞, and HISS is a double range-separated hybrid. An even number of electrons was relaxed without spin, and then tested for a lower magnetic state in r²SCAN, but not in the hybrids. \"HSE06, relaxed\" has each structure converged again in HSE06. The search alone was at the k-point (½, ½, ½). A site is named by the metals about its O in the perfect film. A vacancy's site is the O's place that is left over when all O are matched to those by the least movement. The vacancy was relaxed at every O, and again with each near O halfway into it. Further starts came from a learned potential, which relaxed nine hard shakes at every O, and annealed the 16 lowest sites for 16 ps at up to 900 K. The neutral vacancy was relaxed at every O and about the lowest ionised forms, with metals drawn together, but had no anneal of its own, which may raise the level. A neutral form counts only if it keeps its electrons, though one that gives them to the conduction band may lie lower. A minimum or a hop wasn't kept if its atoms that move over 0.5 Å (16 or more, for a neutral form) form a chain across the cell, and so join their own images. A glass can relax for good when it's disturbed. So at low or limiting minima the defect was undone and the film relaxed, and any gain of over 0.05 eV was added back there, and at each minimum that is nearer to that film than to the first. That test can miss a gain, so a low site may still owe some of its depth to one. It can also find a gain that a form hadn't taken, which puts that form too high. A vacancy's O was put back in its own place and in other holes, 24 of them for the lowest sites. Hops between those minima were then tried in rounds, the likeliest to carry the flow first, by nudged elastic bands, and each saddle was converged and relaxed down both sides. It gets the lesser of their gains, and lies no lower than either. A converged elastic band also joins its own ends, at its top, and a low one that failed to was run longer, with twice the images. A band can step over a narrow saddle or a gain, or pass through a minimum or a hop that spans the cell, and so may join its ends too low. A minimum's chain across the cell was counted from the first film. But once the search had ended, up to two refused minima of charge +2 were tested further, if they lay over 0.05 eV under the lowest and had no chain as counted from a film that had relaxed for good. Each was kept if it stayed that low after more tests for a gain, and also after allowing for its change against plain vacancies in a cell four times as large. A gain that those tests found was also added back at any kept minimum that is nearer to its film than to every earlier one. The long-range barrier is the top of the lowest way that was found from a site to its own periodic image, over the cell's lowest site, without the zero-point energy. The diffusivity D is that of one defect in equilibrium on the whole periodic network, as the mean of three axes. The search aims at the lowest way in any direction, so D is often that of one channel, which repeats from cell to cell. Rates are from harmonic transition-state theory with quantum modes and no thermal expansion, times Skodje and Truhlar's tunnelling factor for a parabolic barrier. A prefactor is one saddle's rate divided by exp(−barrier/kT), so it includes the zero-point energy, which the barrier leaves out. Every method's rate has r²SCAN's prefactor, in which any other mode within 15 cm⁻¹ of zero counts as 15. The modes are the whole cell's, at the search's settings. A site's share of the time includes its vibrations' free energy, and a rate from the lowest site counts only for that site's share. Only the sites and saddles that matter most were converged at 540 eV, and have their own hybrids and modes. The rest keep the search's energies, moved as those moved on average, though a hybrid can reorder them by a few tenths of an eV. A linear fit of ours, of the hybrids' energies to interatomic distances, then picked any further minima of charge +2 that a hybrid might put under the lowest, and up to three of those were converged too. One was passed over if it lay in another relaxed film, or if its own or a neighbour's undoing showed a gain in r²SCAN, or by that fit one of over half its depth in a hybrid. No value is the fit's. It also picked saddles to converge, where their assumed heights made a hybrid's way across seem too low or too high. A step's free energy is never taken as lower than that of either end. Where unconverged minima more than halved D in that way, the weightiest were converged too. A missed hop would make D too low, and a missed deeper site too high. A real film also has rarer and deeper sites than one cell, and other defects that trap, so fewer defects should move more slowly there. A formation energy has the Fermi level at the same method's conduction edge, with the atoms at rest, counts O from ½O₂ and H from ½H₂, and has Kumagai and Oba's correction for a charge's images, as the mean over the cell's converged structures at that charge. The level is the Fermi level at which the lowest forms that were found at the two charges tie, wherever they lie in the cell. It's counted from that edge, so one in the gap is negative. D is the vacancy's, as the net flow of O that it carries, and not a tracer's. D at the edge is for the Fermi level at the conduction edge, if the ionised vacancy freely becomes the cell's lowest neutral one, which is assumed not to move. That one's hops would raise it, and a lower neutral form would lower it. It leaves out the charge +1, and the change in vibrations between those two. In, Ga and Zn count as bonded to O within 2.65, 2.35 and 2.5 Å, and to H within 2.45, 2.2 and 2.25. A bond to O is broken or made if it passes that by 0.15 Å on both sides.", "film's_making": "The film is modelled by 8 cubic, periodic and stoichiometric cells of 174 atoms, with no surface and no hydrogen of their own. A learned potential cooled each from a melt, at 10 K/ps from 1,900 to 700 K, at no pressure. r²SCAN relaxed the cells to zero pressure, though a cube keeps a shear stress of about 1 GPa, and aged them: it put a vacancy (neutral, and +2) or a proton at each O, or a hydride beside each metal atom, relaxed, undid that and relaxed again, and kept any form that was over 0.04 eV lower with no O–O or metal–metal bond. A wider search can still find lower ones. A sputtered or ALD film isn't made so, and its structure may differ.", "known_errors": "An ionised vacancy's change fills much of so small a cell, so one cell's figures are rough. In six cells of different compositions, r²SCAN's search went on with more starts at every O, about 65% more hops and a longer anneal at 1,000 K. That found a lower way across in three, by 0.10 to 0.32 eV, and moved the barrier by 0.13 eV (root mean square; 9%) and D at 300 °C by 0.9 of a decade. In 12 cells the lowest site and the two weightiest saddles were converged again in a cell eight times as large, in r²SCAN at the lower cutoff and with no new search. The heights of 19 saddles moved by 0.27 eV (root mean square; 19% of the mean barrier), and by up to 0.8, while 5 didn't converge. None of those cells was of lowered density. A minimum that is nearer to several relaxed films than to the first takes the greatest of their gains, which may be too much. At the search's own sites every method takes r²SCAN's gain, which the lowest has in about a third of the cells. Some of a site's depth in a hybrid may be a gain of the film's that r²SCAN lacks. The remaining tests were of single hops in such films. At the full cutoff and with opposite finite differences, 12 hops' r²SCAN prefactors moved by 0.08 of a decade (root mean square; 20%), but the harmonic approximation itself wasn't tested. At the same structures, 31 r²SCAN barriers differed in VASP by 0.05 eV (root mean square; 6%). Against the RPA at the same structures, 36 barriers of defects with H were on average 12% lower in r²SCAN, and 7 to 8% in HSE06 and DD-PBE0, while HISS's scattered by 12%. For 24 of bare vacancies, the root mean square difference was 5% in HSE06 and DD-PBE0, 10% in r²SCAN and 14% in HISS.", "lab_check": "We found no measured barrier or rate that is known to be this defect's, so these values are unchecked. Models of films' anneals and transistors' drift that were built on like calculations have missed their tests against measurements.", "cell": {"name": "cell 5", "atoms": "In24 Ga36 Zn12 O102", "side_Å": 12.95, "film's_density_g/cm³": 5.81, "defects_per_cm³": "5e+20"}, "search": "753 relaxations and 720 tried hops gave 571 minima and 365 saddles that were kept. Of those, 6 sites and 3 tops were converged at 540 eV and kept, which in r²SCAN at 300 °C have 98% of the defect's time and 98% of the resistance. The main ones are given.", "lowest_sites": [{"site": "O 131 (InGa2Zn)", "film's_change": {"furthest_move": "O by 1.88 Å", "move_over_0.5_Å": "5 O", "bonds_broken": "5 In–O, 1 Ga–O and 1 Zn–O", "bonds_made": "3 In–O, 1 Ga–O and 1 Zn–O"}, "over_the_lowest_eV": {"r²SCAN": 0.0, "HSE06": 0.0, "DD-PBE0": 0.0, "HISS": 0.0}, "share_of_the_defect's_time_in_r²SCAN": {"100 °C": "54%", "400 °C": "32%"}, "notes": ["Converging it again in HSE06 moved an atom by 0.9 Å, to the same structure as another site, so it has no value of its own in relaxed HSE06."]}, {"site": "O 131 (InGa2Zn)", "film's_change": {"furthest_move": "O by 1.99 Å", "move_over_0.5_Å": "4 O and 2 Zn", "bonds_broken": "4 In–O, 1 Ga–O and 4 Zn–O", "bonds_made": "3 In–O, 1 Ga–O and 2 Zn–O"}, "over_the_lowest_eV": {"r²SCAN": 0.06, "HSE06": 0.07, "DD-PBE0": 0.07, "HISS": 0.06}, "share_of_the_defect's_time_in_r²SCAN": {"100 °C": "45%", "400 °C": "61%"}, "notes": ["Here or in a minimum beside it the film itself has relaxed for good, for which 0.22 eV, from the search, was added to every method's energy."]}], "lowest_way_across_in_r²SCAN": {"steps": 12, "sites": "O 154 (Ga2Zn), O 84 (Ga3), O 131 (InGa2Zn), O 160 (InGaZn2), O 154 (Ga2Zn)"}, "limiting_steps": [{"step": "the film rearranges about the defect", "top": "a saddle", "sites": ["Ga2Zn"], "O_moves_Å": 0.54, "film's_change": {"furthest_move": "Ga by 1.24 Å", "move_over_0.5_Å": "1 Ga and 1 O", "bonds_broken": "1 In–O, 1 Ga–O and 1 Zn–O", "bonds_made": "1 In–O and 2 Ga–O"}, "moving_O's_metals": "Ga at 1.85 Å (5 O), In at 2.07 Å (6 O)", "imaginary_wavenumber_cm⁻¹": 113, "over_the_lowest_site_eV": {"r²SCAN": 1.37, "HSE06": 1.45, "DD-PBE0": 1.47}, "prefactor_from_r²SCAN's_lowest_site_THz": {"100 °C": 8.1, "200 °C": 7.4, "300 °C": 7.0, "400 °C": 6.7}, "share_of_the_network's_resistance_in_r²SCAN": {"100 °C": "98%", "400 °C": "86%"}, "sets_the_barrier_in": ["r²SCAN"], "notes": ["Here or in a minimum beside it the film itself has relaxed for good, for which 0.32 eV, from the search, was added to every method's energy."]}, {"step": "the film rearranges about the defect", "top": "a saddle", "sites": ["InGa2Zn"], "O_moves_Å": 0.16, "film's_change": {"furthest_move": "Ga by 1.30 Å", "move_over_0.5_Å": "1 Ga and 1 O", "bonds_broken": "2 Ga–O", "bonds_made": "2 In–O and 2 Ga–O"}, "moving_O's_metals": "Ga at 1.92 Å (5 O), Zn at 1.97 Å (4 O), Ga at 2.05 Å (5 O)", "atoms_within_3.5_Å_of_the_moving_O_xyz": "O 0.00 0.00 0.00; Ga -0.08 -1.03 1.62; Zn 0.40 -1.57 -1.13; Ga 1.37 1.26 0.84; O 0.75 0.46 2.42; Ga -2.55 0.40 0.58; O 0.55 -2.58 0.57; O 2.75 0.06 0.26; O -2.59 -0.99 -0.60; O 0.80 2.78 -0.06; O -2.03 -0.94 1.87; O -1.98 2.00 1.12; O -0.54 0.74 -3.14; Ga -0.97 3.17 0.08", "imaginary_wavenumber_cm⁻¹": 106, "over_the_lowest_site_eV": {"r²SCAN": 1.18, "HSE06": 1.24, "DD-PBE0": 1.28}, "prefactor_from_r²SCAN's_lowest_site_THz": {"100 °C": 2.7, "200 °C": 2.6, "300 °C": 2.5, "400 °C": 2.5}, "share_of_the_network's_resistance_in_r²SCAN": {"100 °C": "1%", "400 °C": "6%"}}, {"step": "O moves into the vacancy", "top": "a saddle", "sites": ["Ga3", "Ga2Zn"], "O_moves_Å": 2.23, "film's_change": {"furthest_move": "O by 2.23 Å", "move_over_0.5_Å": "3 O, 1 Ga and 1 Zn", "bonds_broken": "1 Ga–O and 1 Zn–O", "bonds_made": "1 In–O and 2 Ga–O"}, "moving_O's_metals": "Ga at 1.80 Å (4 O), Zn at 2.11 Å (4 O), Ga at 2.22 Å (5 O)", "imaginary_wavenumber_cm⁻¹": 112, "over_the_lowest_site_eV": {"r²SCAN": 1.33}, "prefactor_from_r²SCAN's_lowest_site_THz": {"100 °C": 180.0, "200 °C": 140.0, "300 °C": 120.0, "400 °C": 110.0}, "share_of_the_network's_resistance_in_r²SCAN": {"100 °C": "1%", "400 °C": "3%"}, "sets_the_barrier_in": ["HSE06", "DD-PBE0", "HISS"], "notes": ["Here or in a minimum beside it the film itself has relaxed for good, for which 0.32 eV, from the search, was added to every method's energy."]}], "long-range_barrier_eV": {"r²SCAN": 1.37}, "its_range_across_methods": {"eV": 0.41, "percent_of_their_mean": 27}, "that_barrier_plus_the_lowest_site's_formation_energy_eV": {"r²SCAN": 3.33}, "plainly_relaxed_vacancies_over_the_lowest_site_in_r²SCAN_eV": {"least": 0.18, "median": 1.76}, "level_(+2/0)_between_the_lowest_forms,_from_the_conduction_edge_eV": {"r²SCAN": 0.49, "HSE06": 0.31, "DD-PBE0": -0.08, "HISS": 0.09}, "diffusivity": {"100 °C": {"log10_of_D_in_cm²/s": {"r²SCAN": -19.9, "HSE06": -20.9, "DD-PBE0": -21.4, "HISS": -24.1}, "range_in_decades": 4.2, "log10_of_D_at_the_edge": {"r²SCAN": -19.9, "HSE06": -20.9, "DD-PBE0": -23.5, "HISS": -24.1}}, "200 °C": {"log10_of_D_in_cm²/s": {"HSE06": -16.9, "DD-PBE0": -17.2, "HISS": -19.2}, "range_in_decades": 3.1, "log10_of_D_at_the_edge": {"HSE06": -16.9, "DD-PBE0": -18.8, "HISS": -19.2}}, "300 °C": {"log10_of_D_in_cm²/s": {"r²SCAN": -13.6, "HSE06": -14.3, "DD-PBE0": -14.6}, "range_in_decades": 2.4, "log10_of_D_at_the_edge": {"r²SCAN": -13.6, "HSE06": -14.3}}, "400 °C": {"log10_of_D_in_cm²/s": {"r²SCAN": -11.9, "HSE06": -12.5, "DD-PBE0": -12.7, "HISS": -13.9}, "range_in_decades": 2.0, "log10_of_D_at_the_edge": {"r²SCAN": -11.9, "HSE06": -12.5, "DD-PBE0": -13.6, "HISS": -13.9}}}, "Arrhenius_fit_of_D": {"activation_energy_eV": {"r²SCAN": 1.32}, "log10_of_D0_in_cm²/s": {"r²SCAN": -2.1, "HSE06": -2.1, "DD-PBE0": -2.0, "HISS": -1.2}}, "notes": ["The defect was undone at 63 minima of charge +2, and gains of up to 0.41 eV were added back at 93 of all 571.", "At 540 eV, 1 of the search's low minima became the same structure as another, which is counted once."], "run_times": ["rough r²SCAN relaxations of a search, in our DFT code, 159 runs (174 atoms): 57 to 1,353 s each on 4 vCPUs (AMD EPYC, Intel Xeon).", "rough r²SCAN searches for saddles, from guesses or nudged elastic bands, with their descents, in our DFT code, 615 runs (173 atoms): 84 to 5,190 s each on 4 vCPUs (AMD EPYC, Intel Xeon).", "rough r²SCAN nudged elastic bands with twice the images, and their saddles and descents, in our DFT code, 5 runs (173 atoms): 573 to 1,091 s each on 8 vCPUs (AMD EPYC, Intel Xeon).", "rough r²SCAN searches for saddles, from guesses or nudged elastic bands, with their descents, in our DFT code, 45 runs (173 atoms): 192 to 1,074 s each on 8 vCPUs (AMD EPYC 9755).", "rough r²SCAN relaxations of a search, in our DFT code, 47 runs (174 atoms): 46 to 448 s each on 8 vCPUs (AMD EPYC, AMD EPYC 9755).", "r²SCAN relaxation and single point, in our DFT code, 7 runs (173 atoms): 171 to 608 s each on 8 vCPUs (AMD EPYC, AMD EPYC 9755).", "single points in HSE06, DD-PBE0, HISS, with the search for lower states, in our DFT code, 10 runs (173 atoms): 38 to 54 s each on one H100.", "HSE06 relaxation and single point, in our DFT code, 7 runs (173 atoms): 22 to 29 s each on one H100.", "the whole cell's rough r²SCAN force constants, by finite differences, in our DFT code, 10 runs (173 atoms): 123 to 153 s each on one H100.", "r²SCAN saddle search and single point, in our DFT code, 3 runs (173 atoms): 368 to 441 s each on 8 vCPUs (AMD EPYC 9755, Intel Xeon).", "HSE06 saddle search and single point, in our DFT code, 3 runs (173 atoms): 28 to 33 s each on one H100.", "the molecule O₂ in each method, in our DFT code (2 atoms): 42 s on one H200."]}